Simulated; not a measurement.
{"material": "Cmcm Ta₃N₅(110) on Pnnm FeAs₂(010)", "family": "junctions of semiconductors and insulators", "design": {"substrate": "FeAs2", "film": "Ta3N5", "fit": 1}, "method": "One abrupt interface between two stoichiometric slabs in vacuum, at 0 K, with the film strained to the substrate. Indices are on the axes of each space group's standard setting. Each crystal was relaxed beforehand in r²SCAN+rVV10 in VASP. The learned potential PET-MAD ranked its faces and endings, and with D3 chose the arrangement, and but for magnetic metals and some other magnets set the film's thinning and inner displacements and each slab's far face, which DFT holds as they are. r²SCAN+rVV10 in our DFT code (PAW, 480 eV, dipole correction) relaxed up to 6 Å on each side of the interface, and the same atoms of each slab alone, for up to three pairs of endings. The values are those of the pair with the highest work of separation less the cost of its two cuts, which is the potential's less what the bare slabs gain in DFT. Band edges are those of the unstrained bulk crystals in HSE06, plus any spin–orbit shift from r²SCAN in VASP, lined up by the atoms' potentials in each slab's middle, and followed to the interface along any field there.", "check_against_measurements": {"summary": "The valence offsets were compared with published measurements on 103 pairs, whatever face was measured, and the conduction offsets on 40, many of them derived from measured gaps. They were 0.91 and 0.93 eV off (root mean square). Half of the valence offsets were within 0.38 eV, but 19 missed by over 1 eV, and the worst by 3.9 eV. Sorted afterwards, those with a face that is said to be made neutral by a partly filled plane, or with a warning of a field, did no better than predicting no change, and those with a gap of over 6 eV were about 1.2 eV off. The work and the dipole are unchecked. About a fifth of the library was added after this comparison: most of its magnets, ordered alloys and semimetals, every crystal of over 24 atoms, and those with Pr, Nd or a noble gas.", "properties": {"valence offset": {"bar": "missed, with a mean error in a change of 0.92 eV, against a bar of 0.35 and 1.76 for predicting no change", "least_change_taken_as_resolved": "0.95 eV"}, "conduction offset": {"bar": "missed, with a mean error in a change of 0.70 eV, against a bar of 0.35 and 1.42 for predicting no change", "least_change_taken_as_resolved": "0.95 eV"}}}, "known_limit": "Our DFT code often warns that a k-mesh, which is shifted off Γ, lacks the crystal's symmetry. For 107 bulk crystals with that warning, the HSE06 gaps were within 0.1 eV of VASP's. Its effect on the slabs is untested.", "warnings": ["FeAs₂ is taken to have no magnetic order, and so has no spin here, whether or not r²SCAN would give it a moment.", "Nothing tests how far the two crystals would react in time, or whether this interface could be grown. Other faces, endings or oxygen contents can give very different values."], "caution": "Some of these results are doubtful; see the notes after them.", "substrate": {"formula": "FeAs2", "space_group": "Pnnm", "lattice_lengths_A": [5.241, 5.952, 2.864], "face": "(010)", "cells_in_the_ending": 1, "outer_planes_before_relaxing": "As, Fe at 0.8 Å, As at 1.6 Å, As at 3.0 Å", "on_the_relaxed_bare_face": "each element's outermost atom lies at a depth of 0.0 Å for As and 1.0 Å for Fe", "hse06_gap_eV": 1.32, "r2scan_rvv10_gap_without_spin_orbit_coupling_eV": 0.52, "spin_orbit_coupling_included": true, "bare_ionisation_energy_eV": 5.92, "bare_electron_affinity_eV": 4.6}, "film": {"formula": "Ta3N5", "space_group": "Cmcm", "lattice_lengths_A": [3.874, 10.24, 10.272], "face": "(110)", "cells_in_the_ending": 1, "outer_planes_before_relaxing": "N₃, Ta₃ at 0.6 Å, N₂ at 0.9 Å, N₂ at 1.3 Å", "on_the_relaxed_bare_face": "each element's outermost atom lies at a depth of 0.0 Å for N and 0.6 Å for Ta", "note": "The lattice lengths are the unstrained crystal's, and the bare levels the strained film's.", "hse06_gap_eV": 2.24, "r2scan_rvv10_gap_without_spin_orbit_coupling_eV": 1.58, "spin_orbit_coupling_included": true, "bare_ionisation_energy_eV": 6.35, "bare_electron_affinity_eV": 4.11}, "fit": "1 cell of Ta₃N₅(110) on 4 of FeAs₂(010), with [1-10] along [001], in 60.0 Å² and 208 atoms; the film is strained by +4.6% and +2.1% in the plane and −3.0% along its normal", "values": {"valence_offset_eV": -1.27, "conduction_offset_eV": -0.36, "work_of_separation_J_per_m2": 0.89, "shortest_distance_across_A": 1.85, "interface_dipole_eV": -0.85, "alignment": "staggered (type II), with the lower conduction edge in Ta₃N₅ and the higher valence edge in FeAs₂"}, "standard_errors": {}, "definitions": {"valence_offset_eV": "The film's valence edge less the substrate's.", "conduction_offset_eV": "The film's conduction edge less the substrate's.", "work_of_separation_J_per_m2": "The energy to part the interface into two relaxed slabs, with the film still strained.", "shortest_distance_across_A": "The shortest distance between an atom of the substrate and one of the film.", "interface_dipole_eV": "How far joining raises the film's levels against the substrate's, from where a common vacuum level puts them."}, "search": ["the learned potential PET-MAD, with D3's dispersion, relaxed 32 placings, and has a work of separation of 1.13 J/m² for this one", "FeAs₂ ends, before relaxing and in one cell of its face, in As, Fe at 0.8 Å, As at 1.6 Å, As at 3.0 Å", "Ta₃N₅ ends, before relaxing and in one cell of its face, in N₃, Ta₃ at 0.6 Å, N₂ at 0.9 Å, N₂ at 1.3 Å"], "other_endings": [], "bonding": "shortest distance across 1.85 Å (N–As, the film's atom first); contacts within 1.17 times their covalent radii and 0.7 Å of both atoms' shortest: N–As 3.3 per nm² at 1.85–1.89 Å, Ta–As 5.0 per nm² at 2.66–3.37 Å, Ta–Fe 1.7 per nm² at 2.90 Å", "structure": {"cell_A": [[5.727, 0.0, 0.0], [0.0, 10.482, 0.0], [0.0, 0.0, 60.48]], "symbols": "As Fe As As Fe As As Fe As As Fe As As Fe As As Fe As As Fe As As Fe As As Fe As As Fe As As Fe As As Fe As As Fe As As Fe As As Fe As As Fe As As Fe As As Fe As As Fe As As Fe As As Fe As As Fe As As Fe As As Fe As As Fe As As Fe As As Fe As As Fe As As Fe As As Fe As As Fe As As Fe As N N N Ta Ta Ta N N N N Ta Ta Ta N N N N N N Ta Ta Ta N N N N Ta Ta Ta N N N N N N Ta Ta Ta N N N N Ta Ta Ta N N N N N N Ta Ta Ta N N N N Ta Ta Ta N N N N N N Ta Ta Ta N N N N Ta Ta Ta N N N N N N Ta Ta Ta N N N N Ta Ta Ta N N N N N N Ta Ta Ta N N N N Ta Ta Ta N N N", "substrate_atoms": 96, "positions_from_the_learned_potential_A": [[0.0, 4.29, 6.61], [1.43, 2.69, 7.57], [0.0, 0.96, 8.25], [1.43, 3.56, 9.64], [0.0, 0.0, 10.43], [1.43, 1.67, 11.24], [0.0, 4.31, 12.56], [1.43, 2.62, 13.38], [0.0, 0.94, 14.2], [1.43, 3.56, 15.54], [0.0, 0.0, 16.36], [1.43, 1.69, 17.18], [0.0, 4.31, 18.52], [1.43, 2.62, 19.33], [0.0, 0.94, 20.15], [1.43, 3.56, 21.49], [0.0, 0.0, 22.31], [1.43, 1.69, 23.13], [5.72, 4.29, 24.44], [1.43, 2.63, 25.27], [0.01, 0.93, 26.08], [1.44, 3.64, 27.37], [0.02, 0.06, 28.24], [1.42, 1.77, 28.92], [0.0, 9.53, 6.61], [1.43, 7.93, 7.57], [0.0, 6.2, 8.25], [1.43, 8.8, 9.64], [0.0, 5.25, 10.43], [1.43, 6.91, 11.24], [0.0, 9.55, 12.56], [1.43, 7.86, 13.38], [0.0, 6.18, 14.2], [1.43, 8.8, 15.54], [0.0, 5.24, 16.36], [1.43, 6.93, 17.18], [0.0, 9.55, 18.52], [1.43, 7.86, 19.33], [0.0, 6.18, 20.15], [1.43, 8.8, 21.49], [0.0, 5.24, 22.31], [1.43, 6.93, 23.13], [0.0, 9.54, 24.46], [1.42, 7.86, 25.3], [5.71, 6.17, 26.06], [1.41, 8.84, 27.46], [5.68, 5.23, 28.18], [1.43, 6.79, 28.92], [2.87, 4.29, 6.61], [4.29, 2.69, 7.57], [2.87, 0.96, 8.25], [4.3, 3.56, 9.64], [2.87, 0.0, 10.43], [4.3, 1.67, 11.24], [2.86, 4.31, 12.56], [4.3, 2.62, 13.38], [2.86, 0.94, 14.2], [4.3, 3.56, 15.54], [2.86, 0.0, 16.36], [4.3, 1.69, 17.18], [2.86, 4.31, 18.52], [4.3, 2.62, 19.33], [2.86, 0.94, 20.15], [4.3, 3.56, 21.49], [2.86, 0.0, 22.31], [4.3, 1.69, 23.13], [2.87, 4.29, 24.44], [4.3, 2.61, 25.26], [2.85, 0.93, 26.04], [4.31, 3.57, 27.4], [2.83, 0.05, 28.13], [4.23, 1.66, 28.9], [2.87, 9.53, 6.61], [4.29, 7.93, 7.57], [2.87, 6.2, 8.25], [4.3, 8.8, 9.64], [2.87, 5.25, 10.43], [4.3, 6.91, 11.24], [2.86, 9.55, 12.56], [4.3, 7.86, 13.38], [2.86, 6.18, 14.2], [4.3, 8.8, 15.54], [2.86, 5.24, 16.36], [4.3, 6.93, 17.18], [2.86, 9.55, 18.52], [4.3, 7.86, 19.33], [2.86, 6.18, 20.15], [4.3, 8.8, 21.49], [2.86, 5.24, 22.31], [4.3, 6.93, 23.13], [2.85, 9.53, 24.44], [4.29, 7.88, 25.26], [2.88, 6.18, 26.04], [4.28, 8.85, 27.4], [2.93, 5.27, 28.13], [4.33, 6.95, 28.98], [4.01, 8.06, 53.87], [4.01, 1.24, 53.87], [4.7, 4.65, 53.55], [4.85, 9.89, 53.31], [5.34, 2.67, 53.16], [5.33, 6.64, 53.16], [0.71, 8.54, 52.99], [0.72, 0.76, 53.0], [1.66, 6.05, 52.76], [1.66, 3.25, 52.75], [2.43, 1.41, 52.48], [2.43, 7.88, 52.48], [3.01, 4.65, 52.23], [3.58, 9.89, 51.9], [4.24, 6.51, 51.66], [4.24, 2.78, 51.66], [2.3, 8.05, 50.39], [2.3, 1.24, 50.39], [2.93, 4.65, 50.16], [3.36, 9.89, 49.91], [3.98, 2.63, 49.69], [3.98, 6.67, 49.69], [4.83, 8.5, 49.36], [4.84, 0.79, 49.36], [0.06, 6.05, 49.14], [0.06, 3.25, 49.14], [0.91, 1.41, 48.85], [0.9, 7.89, 48.85], [1.53, 4.65, 48.62], [1.94, 9.89, 48.47], [2.63, 6.48, 48.22], [2.62, 2.82, 48.22], [0.84, 8.06, 46.85], [0.83, 1.24, 46.86], [1.51, 4.65, 46.6], [1.93, 9.89, 46.45], [2.55, 2.65, 46.23], [2.55, 6.65, 46.22], [3.4, 8.49, 45.94], [3.4, 0.8, 45.94], [4.35, 6.05, 45.62], [4.35, 3.25, 45.62], [5.2, 1.41, 45.34], [5.2, 7.89, 45.34], [0.1, 4.65, 45.11], [0.51, 9.89, 44.96], [1.19, 6.48, 44.71], [1.19, 2.82, 44.71], [5.13, 8.06, 43.34], [5.12, 1.24, 43.34], [0.08, 4.65, 43.09], [0.49, 9.89, 42.94], [1.12, 2.65, 42.71], [1.12, 6.65, 42.71], [1.97, 8.49, 42.43], [1.97, 0.8, 42.42], [2.92, 6.05, 42.11], [2.92, 3.25, 42.11], [3.77, 1.41, 41.82], [3.76, 7.89, 41.82], [4.39, 4.65, 41.59], [4.8, 9.89, 41.44], [5.49, 6.48, 41.19], [5.48, 2.82, 41.2], [3.69, 8.06, 39.83], [3.69, 1.24, 39.83], [4.37, 4.65, 39.58], [4.79, 9.89, 39.43], [5.41, 2.65, 39.2], [5.41, 6.65, 39.2], [0.53, 8.49, 38.91], [0.53, 0.8, 38.91], [1.48, 6.05, 38.6], [1.48, 3.25, 38.59], [2.33, 1.41, 38.31], [2.33, 7.89, 38.31], [2.96, 4.65, 38.08], [3.37, 9.89, 37.93], [4.05, 6.48, 37.68], [4.05, 2.82, 37.68], [2.26, 8.06, 36.31], [2.26, 1.24, 36.31], [2.94, 4.65, 36.06], [3.35, 9.89, 35.91], [3.98, 2.65, 35.68], [3.98, 6.65, 35.68], [4.83, 8.49, 35.45], [4.83, 0.81, 35.42], [0.04, 6.03, 35.1], [0.05, 3.26, 35.11], [0.89, 1.43, 34.84], [0.88, 7.85, 34.87], [1.54, 4.63, 34.56], [1.96, 9.9, 34.4], [2.58, 6.46, 34.16], [2.61, 2.84, 34.13], [0.69, 8.1, 32.9], [0.72, 1.23, 32.85], [1.4, 4.62, 32.46], [1.81, 9.89, 32.44], [2.56, 2.65, 32.11], [2.58, 6.66, 32.17], [3.29, 8.5, 31.9], [3.3, 0.8, 31.91], [4.34, 6.0, 31.7], [4.31, 3.28, 31.56], [5.2, 1.25, 31.35], [5.21, 8.04, 31.39], [5.69, 4.66, 31.09], [0.16, 9.87, 30.9], [1.09, 6.74, 30.72], [1.09, 2.61, 30.57]], "relaxed_positions_A": [[0.0, 4.29, 6.61], [1.43, 2.69, 7.57], [0.0, 0.96, 8.25], [1.43, 3.56, 9.64], [0.0, 0.0, 10.43], [1.43, 1.67, 11.24], [0.0, 4.31, 12.56], [1.43, 2.62, 13.38], [0.0, 0.94, 14.2], [1.43, 3.56, 15.54], [0.0, 0.0, 16.36], [1.43, 1.69, 17.18], [0.0, 4.31, 18.52], [1.43, 2.62, 19.33], [0.0, 0.94, 20.15], [1.43, 3.56, 21.49], [0.0, 0.0, 22.31], [1.43, 1.69, 23.13], [5.72, 4.29, 24.45], [1.44, 2.64, 25.29], [0.02, 0.93, 26.07], [1.45, 3.7, 27.42], [0.05, 0.05, 28.19], [1.42, 1.79, 28.92], [0.0, 9.53, 6.61], [1.43, 7.93, 7.57], [0.0, 6.2, 8.25], [1.43, 8.8, 9.64], [0.0, 5.25, 10.43], [1.43, 6.91, 11.24], [0.0, 9.55, 12.56], [1.43, 7.86, 13.38], [0.0, 6.18, 14.2], [1.43, 8.8, 15.54], [0.0, 5.24, 16.36], [1.43, 6.93, 17.18], [0.0, 9.55, 18.52], [1.43, 7.86, 19.33], [0.0, 6.18, 20.15], [1.43, 8.8, 21.49], [0.0, 5.24, 22.31], [1.43, 6.93, 23.13], [0.02, 9.52, 24.46], [1.43, 7.83, 25.32], [5.7, 6.16, 26.09], [1.42, 8.8, 27.5], [5.58, 5.24, 28.26], [1.43, 6.72, 28.95], [2.87, 4.29, 6.61], [4.29, 2.69, 7.57], [2.87, 0.96, 8.25], [4.3, 3.56, 9.64], [2.87, 0.0, 10.43], [4.3, 1.67, 11.24], [2.86, 4.31, 12.56], [4.3, 2.62, 13.38], [2.86, 0.94, 14.2], [4.3, 3.56, 15.54], [2.86, 0.0, 16.36], [4.3, 1.69, 17.18], [2.86, 4.31, 18.52], [4.3, 2.62, 19.33], [2.86, 0.94, 20.15], [4.3, 3.56, 21.49], [2.86, 0.0, 22.31], [4.3, 1.69, 23.13], [2.88, 4.29, 24.46], [4.3, 2.6, 25.29], [2.85, 0.93, 26.06], [4.32, 3.55, 27.45], [2.84, 0.04, 28.17], [4.28, 1.62, 28.95], [2.87, 9.53, 6.61], [4.29, 7.93, 7.57], [2.87, 6.2, 8.25], [4.3, 8.8, 9.64], [2.87, 5.25, 10.43], [4.3, 6.91, 11.24], [2.86, 9.55, 12.56], [4.3, 7.86, 13.38], [2.86, 6.18, 14.2], [4.3, 8.8, 15.54], [2.86, 5.24, 16.36], [4.3, 6.93, 17.18], [2.86, 9.55, 18.52], [4.3, 7.86, 19.33], [2.86, 6.18, 20.15], [4.3, 8.8, 21.49], [2.86, 5.24, 22.31], [4.3, 6.93, 23.13], [2.85, 9.52, 24.46], [4.3, 7.88, 25.26], [2.89, 6.18, 26.08], [4.3, 8.86, 27.37], [3.05, 5.31, 28.18], [4.36, 7.03, 29.02], [3.98, 8.09, 53.89], [3.99, 1.26, 53.89], [4.68, 4.67, 53.57], [4.83, 9.92, 53.33], [5.31, 2.69, 53.18], [5.31, 6.67, 53.18], [0.69, 8.56, 53.01], [0.69, 0.78, 53.02], [1.64, 6.08, 52.78], [1.63, 3.27, 52.77], [2.41, 1.44, 52.49], [2.4, 7.91, 52.5], [2.99, 4.67, 52.25], [3.56, 9.91, 51.92], [4.21, 6.53, 51.68], [4.21, 2.81, 51.68], [2.28, 8.08, 50.41], [2.28, 1.26, 50.41], [2.91, 4.67, 50.18], [3.34, 9.91, 49.93], [3.96, 2.65, 49.71], [3.96, 6.69, 49.71], [4.81, 8.52, 49.38], [4.81, 0.82, 49.37], [0.03, 6.07, 49.16], [0.03, 3.28, 49.16], [0.88, 1.43, 48.87], [0.88, 7.91, 48.87], [1.51, 4.67, 48.64], [1.92, 9.91, 48.49], [2.6, 6.5, 48.24], [2.6, 2.84, 48.24], [0.81, 8.08, 46.87], [0.81, 1.26, 46.87], [1.49, 4.67, 46.62], [1.9, 9.91, 46.47], [2.53, 2.67, 46.24], [2.53, 6.67, 46.24], [3.37, 8.52, 45.96], [3.38, 0.83, 45.96], [4.33, 6.07, 45.64], [4.32, 3.28, 45.64], [5.17, 1.43, 45.35], [5.17, 7.91, 45.36], [0.07, 4.67, 45.13], [0.49, 9.91, 44.98], [1.17, 6.5, 44.73], [1.16, 2.84, 44.73], [5.1, 8.08, 43.36], [5.1, 1.26, 43.36], [0.05, 4.67, 43.11], [0.47, 9.91, 42.96], [1.1, 2.67, 42.73], [1.09, 6.67, 42.73], [1.94, 8.52, 42.44], [1.94, 0.83, 42.44], [2.89, 6.07, 42.13], [2.89, 3.28, 42.13], [3.74, 1.43, 41.84], [3.74, 7.91, 41.84], [4.36, 4.67, 41.61], [4.78, 9.91, 41.46], [5.46, 6.5, 41.21], [5.46, 2.84, 41.21], [3.67, 8.08, 39.84], [3.67, 1.26, 39.84], [4.35, 4.67, 39.59], [4.76, 9.91, 39.44], [5.39, 2.67, 39.22], [5.38, 6.67, 39.21], [0.51, 8.52, 38.93], [0.51, 0.83, 38.93], [1.46, 6.07, 38.61], [1.46, 3.28, 38.61], [2.31, 1.43, 38.33], [2.3, 7.91, 38.33], [2.93, 4.67, 38.1], [3.34, 9.91, 37.95], [4.03, 6.5, 37.7], [4.02, 2.84, 37.7], [2.24, 8.08, 36.33], [2.23, 1.26, 36.33], [2.91, 4.67, 36.08], [3.33, 9.91, 35.93], [3.95, 2.67, 35.7], [3.95, 6.67, 35.7], [4.79, 8.51, 35.44], [4.79, 0.83, 35.43], [0.0, 6.05, 35.12], [0.01, 3.29, 35.13], [0.86, 1.46, 34.87], [0.85, 7.88, 34.87], [1.49, 4.66, 34.57], [1.89, 9.93, 34.45], [2.54, 6.49, 34.2], [2.56, 2.85, 34.18], [0.73, 8.09, 32.91], [0.75, 1.3, 32.89], [1.4, 4.63, 32.5], [1.8, 9.93, 32.46], [2.46, 2.7, 32.15], [2.54, 6.69, 32.21], [3.29, 8.55, 31.95], [3.26, 0.82, 31.93], [4.31, 6.03, 31.75], [4.28, 3.29, 31.64], [5.11, 1.36, 31.46], [5.17, 8.1, 31.43], [5.63, 4.71, 31.1], [0.18, 9.92, 31.03], [1.09, 6.72, 30.76], [1.08, 2.61, 30.58]], "largest_force_eV_per_A": 0.044}, "notes_on_the_results": {"warnings": ["The joined cell has next to no gap in r²SCAN, so the offsets depend on how the states there are filled."]}, "run_times": ["structure search with the learned potential PET-MAD and D3 (208 atoms): 330 s on 16 vCPUs (AMD EPYC).", "r²SCAN+rVV10 potentials and edges of a bulk crystal in our DFT code, 2 runs (6 to 16 atoms): 6 to 11 s each on 16 vCPUs (AMD EPYC).", "HSE06 band edges of a bulk crystal in our DFT code, 2 runs (6 to 16 atoms): 8 to 13 s each on 16 vCPUs (AMD EPYC).", "r²SCAN+rVV10 relaxation of a slab in our DFT code, 3 runs (96 to 208 atoms): 202 to 2,587 s each on 16 vCPUs (Intel Xeon).", "r²SCAN+rVV10 single point of a slab in our DFT code, 3 runs (96 to 208 atoms): 61 to 344 s each on 16 vCPUs (Intel Xeon)."]}